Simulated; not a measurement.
{"material": "ScRu2", "structure_type": "space group P6_3/mmc", "space_group": "P6_3/mmc (194)", "method": "Plane-wave PAW DFT, on a perfect, fully ordered crystal. r²SCAN, PBEsol and RPBE each relaxed it at 0 K within its space group, and searched its primitive cell for a lower electronic or magnetic state. Each keeps its own lattice. The main method is r²SCAN, whose lattice and moments any further method takes, with no such search. Spin–orbit coupling is left out unless it's named. The values are thermal means at 295 K over the interpolated bands' Fermi surface, of both spins. ρλ is the resistivity times the mean free path if every state has the same path, and at equal specularity and reflection a lower one usually means that walls and grain boundaries cost less. Its mean is that of the mean conductivity. The ballistic conductance is per area of the named plane. Sheets are counted in the double-zone scheme where the space group sticks bands together. A separate HSE06 run did search for a lower state, and the doubts give its result. These values have no lab check of their own.", "conventional_cell_by_method": {"r²SCAN": {"a_A": 5.0948, "c_A": 8.611}, "PBEsol": {"a_A": 5.0762, "c_A": 8.5155}, "RPBE": {"a_A": 5.166, "c_A": 8.6723}}, "primitive_cell_in_r²SCAN": {"vectors_A": [[5.0948, 0.0, 0.0], [-2.5474, 4.4122, 0.0], [0.0, 0.0, 8.611]], "fractional_sites": [["Sc", 0.3333, 0.6667, 0.0683], ["Sc", 0.6667, 0.3333, 0.5683], ["Sc", 0.6667, 0.3333, 0.9317], ["Sc", 0.3333, 0.6667, 0.4317], ["Ru", 0.0, 0.0, 0.0], ["Ru", 0.0, 0.0, 0.5], ["Ru", 0.828, 0.6559, 0.25], ["Ru", 0.3441, 0.172, 0.25], ["Ru", 0.828, 0.172, 0.25], ["Ru", 0.172, 0.3441, 0.75], ["Ru", 0.6559, 0.828, 0.75], ["Ru", 0.172, 0.828, 0.75]]}, "doubts": ["Some of these results are doubtful; see the notes after them."], "by_method": {"r²SCAN": {"rho_lambda_1e-16_ohm_m2": {"along a": 13.8, "along c": 6.6, "mean": 10.1}, "ballistic_conductance_1e15_S_m2": {"(0001)": 0.927, "(10-10)": 0.581, "(11-20)": 0.602, "(10-11)": 0.709, "mean over all planes": 0.742}, "area_of_both_spins_per_A2": 30.2, "mean_speed_1e5_m_s": 3.47, "states_per_eV_and_atom": 1.03}, "PBEsol": {"rho_lambda_1e-16_ohm_m2": {"along a": 13.3, "along c": 6.33, "mean": 9.71}, "ballistic_conductance_1e15_S_m2": {"(0001)": 0.967, "(10-10)": 0.606, "(11-20)": 0.626, "(10-11)": 0.739, "mean over all planes": 0.772}, "area_of_both_spins_per_A2": 31.5, "mean_speed_1e5_m_s": 3.33, "states_per_eV_and_atom": 1.09}, "RPBE": {"rho_lambda_1e-16_ohm_m2": {"along a": 14.1, "along c": 6.57, "mean": 10.2}, "ballistic_conductance_1e15_S_m2": {"(0001)": 0.93, "(10-10)": 0.573, "(11-20)": 0.594, "(10-11)": 0.703, "mean over all planes": 0.736}, "area_of_both_spins_per_A2": 30.0, "mean_speed_1e5_m_s": 3.13, "states_per_eV_and_atom": 1.18}, "r²SCAN with spin–orbit coupling": {"rho_lambda_1e-16_ohm_m2": {"along a": 14.3, "along c": 6.83, "mean": 10.5}, "ballistic_conductance_1e15_S_m2": {"(0001)": 0.893, "(10-10)": 0.566, "(11-20)": 0.583, "(10-11)": 0.684, "mean over all planes": 0.717}, "area_of_both_spins_per_A2": 29.2, "mean_speed_1e5_m_s": 3.25, "states_per_eV_and_atom": 1.05}, "LAK": {"rho_lambda_1e-16_ohm_m2": {"along a": 14.1, "along c": 6.67, "mean": 10.3}, "ballistic_conductance_1e15_S_m2": {"(0001)": 0.917, "(10-10)": 0.57, "(11-20)": 0.59, "(10-11)": 0.695, "mean over all planes": 0.729}, "area_of_both_spins_per_A2": 29.7, "mean_speed_1e5_m_s": 3.48, "states_per_eV_and_atom": 1.02}, "TASK": {"rho_lambda_1e-16_ohm_m2": {"along a": 14.0, "along c": 6.62, "mean": 10.2}, "ballistic_conductance_1e15_S_m2": {"(0001)": 0.921, "(10-10)": 0.572, "(11-20)": 0.594, "(10-11)": 0.701, "mean over all planes": 0.735}, "area_of_both_spins_per_A2": 30.0, "mean_speed_1e5_m_s": 3.73, "states_per_eV_and_atom": 0.945}, "HSE06": {"rho_lambda_1e-16_ohm_m2": {"along a": 15.7, "along c": 6.9, "mean": 11.0}, "ballistic_conductance_1e15_S_m2": {"(0001)": 0.879, "(10-10)": 0.516, "(11-20)": 0.533, "(10-11)": 0.647, "mean over all planes": 0.681}, "area_of_both_spins_per_A2": 27.8, "mean_speed_1e5_m_s": 4.24, "states_per_eV_and_atom": 0.787}}, "mean_rho_lambda": {"range_across_methods_as_percent_of_their_mean": 13.0, "over_copper's_in_the_same_functional": {"r²SCAN": 1.54, "PBEsol": 1.49, "RPBE": 1.47, "r²SCAN with spin–orbit coupling": 1.59, "LAK": 1.56, "TASK": 1.55, "HSE06": 1.67}}, "sheets_in_r²SCAN_at_0_K_with_at_least_1_percent_of_the_area": [{"copies": 1, "form": "open", "percent_of_the_area": 50.0, "mean_speed_1e5_m_s": 3.23}, {"copies": 1, "form": "open", "percent_of_the_area": 23.0, "mean_speed_1e5_m_s": 3.55}, {"copies": 1, "form": "closed, around holes", "percent_of_the_area": 16.0, "mean_speed_1e5_m_s": 3.76}, {"copies": 1, "form": "closed, around holes", "percent_of_the_area": 8.4, "mean_speed_1e5_m_s": 4.17}, {"copies": 2, "form": "closed, around holes", "percent_of_the_area": 1.1, "mean_speed_1e5_m_s": 1.79}], "percent_of_the_projected_states_within_0.1_eV_of_the_Fermi_level_in_r²SCAN": {"Sc s": 2, "Sc d": 14, "Ru s": 3, "Ru p": 2, "Ru d": 79}, "notes_on_the_results": {"doubts": ["In HSE06 the program warned of a possible lower state, with a gap or unpaired spins, though true metals can get that warning too. A search of the primitive cell found one 5.3 meV an atom lower, with moments of up to 0.39 µB. All other HSE06 values here are of the higher state. In HSE06 the lower one's mean ρλ is 11.7e-16 Ω m², or 1.07 times the higher one's. Hybrids tend to overstate metals' magnetism, and no finer mesh was tried, so the real crystal may have no such state."]}, "run_times": ["r²SCAN relaxation of the crystal, with a search for lower electronic states, in the DFT code (12 atoms): 275 s on 32 vCPUs (AMD EPYC 9755).", "PBEsol relaxation of the crystal, with a search for lower electronic states, in the DFT code (12 atoms): 107 s on 32 vCPUs (Intel Xeon).", "RPBE relaxation of the crystal, with a search for lower electronic states, in the DFT code (12 atoms): 113 s on 32 vCPUs (AMD EPYC 9755).", "r²SCAN Fermi surface, in the DFT code (12 atoms): 35 s on 16 vCPUs (Intel Xeon 6975P-C).", "PBEsol Fermi surface, in the DFT code (12 atoms): 52 s on 16 vCPUs (Intel Xeon).", "RPBE Fermi surface, in the DFT code (12 atoms): 20 s on 16 vCPUs (Intel Xeon 6975P-C).", "r²SCAN with spin–orbit coupling Fermi surface, in the DFT code (12 atoms): 173 s on 16 vCPUs (Intel Xeon).", "LAK Fermi surface, in the DFT code (12 atoms): 60 s on 16 vCPUs (Intel Xeon).", "TASK Fermi surface, in the DFT code (12 atoms): 82 s on 16 vCPUs (Intel Xeon).", "HSE06 Fermi surface, in the DFT code (12 atoms): 60 s on 16 vCPUs (AMD EPYC).", "HSE06 Fermi surface after a search for lower electronic states, in the DFT code (12 atoms): 1,423 s on 16 vCPUs (Intel Xeon)."]}